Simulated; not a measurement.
{"property": "nucleation of a metal on a surface: a small cluster, flat against heaped", "metal": "Nb", "atoms": 6, "substrate": "bare rutile TiO₂(110)", "series": ["Nb clusters on bare rutile TiO₂(110), by the number of atoms", "Clusters of 6 atoms on bare rutile TiO₂(110), by the metal", "Clusters of 6 Nb atoms, by the substrate"], "slab": "The slab was cut from the bulk crystal, with 3 trilayers, of which the lowest is held. Its back has split water, which stands in for the crystal below. Its cell has 126 atoms. Binding on this face swings with the number of layers. The slab's highest filled level lies in its lower half, about 0.3 eV inside the upper half's gap.", "method": "Plane-wave PAW DFT, with a dipole correction, a 2×2 k-mesh and 0.03 eV of Gaussian smearing, from which the energies are extrapolated to none. r²SCAN+rVV10 (cutoff 570 eV) chose the structures. PBEsol (510 eV) and rev-vdW-DF2 (510 eV) relaxed those again wherever they give a value, with no wider search. All are on r²SCAN+rVV10's lattice. HSE06+D3(BJ) (510 eV) gives single points on r²SCAN+rVV10's structures. In the DFT code each final energy had a search for lower electronic states with collinear spins, which doesn't try every magnetic order. There is no spin–orbit, zero-point or thermal term, and no vibrations were calculated. The free atom is in each method's lowest state, which needn't be the real atom's.", "search": "The learned potentials PET-MAD-S v1.6.0 and PET-OMat-S v1.0.0 (with D3) and a third one relaxed 510 random, grown and altered starts, and any that split or came within 4.3 Å of its periodic image was dropped. r²SCAN+rVV10 at 450 eV on a 1×1 k-mesh shifted off Γ began to relax 25 of their low structures, and went on with 5, of which 3 had the full settings. A potential also chose some of the relaxations' steps, but every structure here ends on DFT's own forces (at most 0.06 eV/Å, or 0.08 in the other relaxed methods).", "definitions": "A cluster is heaped if an atom sits on top of others, or stands over 1.2 Å above one and clearly further from the slab, so an upright one counts. Any other is called flat, and can be tilted, puckered or even three-dimensional. Either may be a saddle. One under which a bond of the slab has parted counts apart, as reacted. Reactions, alloying and defects weren't searched for. But for their difference, the energies are of the lower of flat and heaped, and a positive binding is a gain.", "known_errors": "This method missed our own marks against measurements. In r²SCAN+rVV10, dimers' binding on metals had a median error of 47% (0.09 eV; always guessing the measured median gives 34%), too strong in 6 of 14, with the right sign in 10 of 11 changes over 0.1 eV. Lone atoms' binding, nearly all on metals, had a median error of 26% (0.53 eV; always guessing the measured median gives 15%), too strong in 21 of 26, with the right sign in 48 of 62 changes over 0.1 eV. Whether the flat cluster of six is the lower gave the observed wetting in 50 of 59 pairs, and wrongly said 'wets' in 9 and 'does not wet' in 0, while guessing that metals alone are wetted gets 50. No nitride, silica or passivated face was among these. A search of twice the effort from another seed, on 25 random pairs of this sort, ended over 0.1 eV lower for 8 of 129 structures and as much higher for 1 (by at most 1.2 eV, or 11% of that one's binding against free atoms). It found 6 forms that the first hadn't, and missed 3. With a denser mesh (and a metal one layer thicker) or a wider sheet, the binding per atom of 12 clusters of four against free atoms moved by at most 0.09 eV (2%). Heaped less flat moved by at most 0.11 eV (10% of its mean size), but for one case whose new search missed the lowest heap, by 2.0 eV.", "doubts": ["Some of these results are doubtful; see the notes after them."], "energies_eV": {"heaped less flat, for the whole cluster (positive if flat is lower)": {"r²SCAN+rVV10": -0.22, "HSE06+D3(BJ)": -0.24}, "binding per atom, against lone adatoms": {"r²SCAN+rVV10": 0.73, "HSE06+D3(BJ)": 1.24}, "binding of the last atom, against a lone adatom": {"r²SCAN+rVV10": 0.36}, "energy per atom over the bulk metal": {"r²SCAN+rVV10": 1.3, "PBEsol": 1.29, "rev-vdW-DF2": 1.25}, "binding per atom, against free atoms": {"r²SCAN+rVV10": 5.46, "PBEsol": 6.41, "rev-vdW-DF2": 6.1, "HSE06+D3(BJ)": 5.43}, "binding against two clusters, of 4 and 2 atoms": {"r²SCAN+rVV10": 0.3, "PBEsol": 0.72, "rev-vdW-DF2": 0.82, "HSE06+D3(BJ)": 0.82}, "binding against two clusters, of 3 and 3 atoms": {"r²SCAN+rVV10": 2.0, "PBEsol": 2.55, "rev-vdW-DF2": 2.63}}, "agreement_on_the_sign": {"heaped less flat, for the whole cluster (positive if flat is lower)": "all 2 methods agree", "binding per atom, against lone adatoms": "all 2 methods agree"}, "changes_of_form": ["In PBEsol the flat cluster reacted with the surface.", "In rev-vdW-DF2 the flat cluster reacted with the surface."], "reacted_over_the_lowest_intact_in_r²SCAN+rVV10_eV": -0.77, "structures_in_r²SCAN+rVV10": {"surface_cell_ang": [[10.97, 0.0], [3.31, 10.46]], "flat": {"shape": "planar", "raised_atoms": 0, "distances_between_neighbours_ang": [2.46, 2.68, 2.71, 2.74, 2.75, 2.86, 3.01, 3.18], "each_atom's_nearest_in_the_slab_ang": ["O 2.04, O 2.18, O 2.23", "O 2.07, O 2.28, O 2.30", "O 2.03, O 2.04, O 2.27", "O 2.12", "O 2.05, O 2.16, O 2.21", "O 2.04, O 2.25"], "heights_over_the_clean_slab's_highest_atom_but_H_ang": [0.68, 0.76, 0.69, 1.17, 0.71, 0.78], "largest_move_of_a_slab_atom_but_H_ang": 0.41, "bader_charge_e": 4.51, "atoms'_Hirshfeld_moments_muB": [0.0, -0.1, 0.7, 0.3, 1.0, 0.7], "moment_of_the_cell_muB": 5.8, "work_function_eV": 3.52, "binding_within_the_cluster_lifted_off_and_frozen_eV": 14.1, "binding_of_that_frozen_cluster_to_the_slab_eV": 18.44, "distance_to_its_periodic_image_ang": 4.7, "atoms_from_its_middle_ang": ["Nb -0.99 1.31 -0.12", "Nb 0.64 -0.90 -0.04", "Nb -1.49 -3.03 -0.11", "Nb -2.51 -0.84 0.37", "Nb 3.02 0.68 -0.09", "Nb 1.32 2.79 -0.02"], "nearest_slab_atoms_ang": ["O 0.46 -3.10 -0.68", "O -0.99 1.15 -2.15", "O 1.47 2.95 -2.05", "O -1.84 -2.79 -2.10", "O 3.01 0.80 -2.14", "O 0.60 -0.97 -2.11", "O -3.37 -0.73 -1.56", "O 2.77 -1.36 -0.73", "O -0.72 3.39 -0.72", "O 5.10 0.24 -0.70", "O -3.09 1.74 -0.74", "O -1.88 -5.20 -0.67", "Ti -0.57 -4.38 -2.21", "Ti -1.35 -0.82 -2.06", "Ti 1.01 1.00 -2.03", "Ti 1.82 -2.56 -1.99", "Ti 4.22 -0.82 -2.19", "Ti -2.20 2.77 -2.25", "Ti 0.22 4.56 -1.97", "Ti 3.47 2.76 -2.04", "Ti -3.85 -2.52 -2.19"]}, "heaped": {"shape": "three-dimensional", "raised_atoms": 2, "distances_between_neighbours_ang": [2.15, 2.71, 2.71, 2.75, 2.75, 2.78, 2.86, 2.86, 2.88, 2.93, 2.93], "each_atom's_nearest_in_the_slab_ang": ["O 2.03, O 2.17, O 2.30", "O 2.12, O 2.19, O 2.26", "Ti 4.08", "O 4.24", "O 2.12, O 2.19, O 2.26", "O 2.03, O 2.17, O 2.30"], "heights_over_the_clean_slab's_highest_atom_but_H_ang": [0.72, 0.74, 2.84, 2.93, 0.74, 0.72], "largest_move_of_a_slab_atom_but_H_ang": 0.36, "bader_charge_e": 3.39, "atoms'_Hirshfeld_moments_muB": [0.0, 0.0, 0.0, 0.0, 0.0, 0.0], "moment_of_the_cell_muB": -1.3, "work_function_eV": 3.36, "binding_within_the_cluster_lifted_off_and_frozen_eV": 18.63, "binding_of_that_frozen_cluster_to_the_slab_eV": 14.12, "distance_to_its_periodic_image_ang": 7.1, "atoms_from_its_middle_ang": ["Nb 0.56 2.13 -0.73", "Nb 0.01 -1.78 -0.71", "Nb 0.33 0.24 1.39", "Nb -1.41 -1.03 1.48", "Nb -1.69 0.55 -0.71", "Nb 2.20 -0.11 -0.73"], "nearest_slab_atoms_ang": ["O 0.72 2.14 -2.76", "O 2.25 0.05 -2.76", "O -1.75 0.35 -2.81", "O -0.20 -1.77 -2.82", "O 2.05 -2.16 -1.43", "O -1.44 2.61 -1.43", "O -0.24 -3.92 -1.40", "O -3.81 0.96 -1.40", "O 4.36 -0.56 -1.37", "O 0.78 4.33 -1.37", "Ti 0.26 0.19 -2.68", "Ti 3.46 -1.63 -2.77", "Ti -0.51 3.79 -2.77", "Ti 1.00 -3.40 -2.86", "Ti -2.94 1.98 -2.86", "Ti -2.17 -1.59 -2.79", "Ti 2.78 2.03 -2.78"]}, "reacted": {"shape": "three-dimensional", "distances_between_neighbours_ang": [2.46, 2.5, 2.58, 2.71, 2.81, 2.84, 2.88, 2.95, 2.97, 3.07, 3.23], "each_atom's_nearest_in_the_slab_ang": ["O 2.04, O 2.06, O 2.09", "O 2.06, O 2.19, O 2.22", "O 1.97, O 2.06, O 2.09", "O 2.10, O 2.21, O 2.40", "O 3.33", "O 2.01"], "heights_over_the_clean_slab's_highest_atom_but_H_ang": [0.77, 0.72, 0.69, 0.84, 2.29, 2.82], "slab_bonds_parted": {"O–Ti": 2}, "largest_move_of_a_slab_atom_but_H_ang": 2.46, "bader_charge_e": 4.1, "atoms'_Hirshfeld_moments_muB": [0.0, 0.1, -0.1, 0.5, 0.0, 0.4], "moment_of_the_cell_muB": 2.5, "work_function_eV": 3.35, "distance_to_its_periodic_image_ang": 6.9, "atoms_from_its_middle_ang": ["Nb 0.16 -1.92 -0.58", "Nb -1.68 0.73 -0.63", "Nb 2.44 -0.02 -0.66", "Nb 0.63 2.16 -0.52", "Nb -1.79 -1.16 0.93", "Nb 0.23 0.21 1.46"], "nearest_slab_atoms_ang": ["O 1.54 -1.12 0.69", "O -1.66 0.44 -2.67", "O -0.07 -3.85 -1.29", "O 2.41 0.21 -2.72", "O 4.40 -0.41 -1.27", "O -0.18 -1.71 -2.64", "O 0.79 2.23 -2.61", "O -1.36 2.81 -1.26", "O -3.74 1.19 -1.30", "O 0.87 4.43 -1.24", "Ti 0.38 0.23 -2.52", "Ti 0.96 -3.34 -2.91", "Ti -2.86 2.12 -2.81", "Ti 3.61 -1.38 -2.88", "Ti -0.46 3.89 -2.58", "Ti 2.74 2.20 -2.72", "Ti -2.20 -1.50 -2.72"]}}, "states_in_HSE06+D3(BJ)": {"flat": {"moment_of_the_cell_muB": 6.0, "work_function_eV": 3.24}, "heaped": {"moment_of_the_cell_muB": -1.0, "work_function_eV": 3.04}, "clean slab": {"band_edges_from_the_vacuum_on_a_2x2_mesh_through_Gamma_eV": [-8.27, -4.88]}, "D3's_part_of_heaped_less_flat_which_can_jump_with_coordination_eV": 0.62}, "lone_adatom": {"binding_against_the_free_atom_eV": {"r²SCAN+rVV10": 4.73, "HSE06+D3(BJ)": 4.18}, "in_r²SCAN+rVV10": {"each_atom's_nearest_in_the_slab_ang": ["O 1.86, O 1.86, O 2.04"], "heights_over_the_clean_slab's_highest_atom_but_H_ang": [0.71], "largest_move_of_a_slab_atom_but_H_ang": 0.56, "bader_charge_e": 1.68, "atoms'_Hirshfeld_moments_muB": [0.8], "moment_of_the_cell_muB": 1.6, "work_function_eV": 4.21}}, "free_atom's_unpaired_electrons": {"r²SCAN+rVV10": 5.0, "PBEsol": 5.0, "rev-vdW-DF2": 5.0, "HSE06+D3(BJ)": 5.0}, "bulk_metal_cohesive_energy_eV": {"r²SCAN+rVV10": 6.76, "PBEsol": 7.7, "rev-vdW-DF2": 7.34}, "clean_slab_in_r²SCAN+rVV10": {"band_edges_from_the_vacuum_on_a_2x2_mesh_through_Gamma_eV": [-7.53, -5.3]}, "other_runs": "Those of the lone adatom, the clean slab and the other references are in this pair's record of two atoms, and each smaller cluster's in its own.", "notes_on_the_results": {"doubts": ["With 1, 2, 3, 4, 5 and 6 Nb a reacted structure lies lower in r²SCAN+rVV10, so the intact ones that the energies use are only metastable.", "The program questioned the state or energy of the lone adatom in HSE06+D3(BJ) (changed_filling, excitonic_instability), the flat cluster in PBEsol (unconfirmed_state), the flat cluster in rev-vdW-DF2 (unconfirmed_state), the flat cluster in HSE06+D3(BJ) (changed_filling, excitonic_instability, unconfirmed_state), the heaped cluster in HSE06+D3(BJ) (excitonic_instability), the free atom in PBEsol (fractionally_occupied_shell) and the free atom in rev-vdW-DF2 (fractionally_occupied_shell)."]}, "run_times": ["relaxations with a learned potential, and not DFT, 5 runs (132 atoms): 2 to 47 s each on one shared H100.", "search for a cluster's structures on the learned potential PET-MAD-S v1.6.0 (132 atoms): 1,506 s on 8 vCPUs (AMD EPYC).", "search for a cluster's structures on the learned potential PET-OMat-S v1.0.0 (132 atoms): 749 s on 8 vCPUs (AMD EPYC).", "r²SCAN+rVV10 points of a first look at a cluster, in the DFT code, 13 runs (132 atoms): 17 to 34 s each on one H100.", "r²SCAN+rVV10 points of a first look at a cluster (first steps chosen on PET-MAD-S v1.6.0, corrected to them), in the DFT code, 6 runs (132 atoms): 27 to 40 s each on one H100.", "r²SCAN+rVV10 points of a first look at a cluster (first steps chosen on PET-OMat-S v1.0.0, corrected to them), in the DFT code, 6 runs (132 atoms): 30 to 51 s each on one H100.", "r²SCAN+rVV10 points that relax a cluster (first steps chosen on PET-OMat-S v1.0.0, corrected to them), in the DFT code (132 atoms): 31 s on one H100.", "r²SCAN+rVV10 points that relax a cluster (first steps chosen on PET-MAD-S v1.6.0, corrected to them), in the DFT code, 3 runs (132 atoms): 33 to 41 s each on one H100.", "r²SCAN+rVV10 points that relax a cluster, in the DFT code (132 atoms): 24 s on one H100.", "r²SCAN+rVV10 points that relax a cluster, with the search for lower states (first steps chosen on PET-OMat-S v1.0.0, corrected to them), in the DFT code (132 atoms): 108 s on one H100.", "r²SCAN+rVV10 points that relax a cluster, with the search for lower states (first steps chosen on PET-MAD-S v1.6.0, corrected to them), in the DFT code (132 atoms): 151 s on one H100.", "r²SCAN+rVV10 points that relax a cluster, with the search for lower states, in the DFT code (132 atoms): 93 s on one H100.", "PBEsol points that relax a cluster, with the search for lower states (first steps chosen on PET-OMat-S v1.0.0, corrected to them), in the DFT code (132 atoms): 126 s on one H100.", "relaxation of a cluster on the slab, with no result as it stopped with an error: 8 s on one H100.", "rev-vdW-DF2 points that relax a cluster, with the search for lower states (first steps chosen on PET-OMat-S v1.0.0, corrected to them), in the DFT code (132 atoms): 2,523 s on 16 vCPUs (AMD EPYC 9755).", "HSE06+D3(BJ) single point of a cluster on its slab, with the search for lower states, in the DFT code, 2 runs (132 atoms): 193 to 285 s each on one H100.", "r²SCAN+rVV10 single points of a cluster lifted off its slab, with the search for lower states, in the DFT code, 2 runs (6 atoms): 28 to 59 s each on one H100.", "PBEsol points that relax a cluster, with the search for lower states (first steps chosen on PET-MAD-S v1.6.0, corrected to them), in the DFT code (132 atoms): 74 s on one H100.", "rev-vdW-DF2 points that relax a cluster, with the search for lower states (first steps chosen on PET-MAD-S v1.6.0, corrected to them), in the DFT code (132 atoms): 104 s on one H100."]}